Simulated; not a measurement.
{"material": "F-43m GaSb(111)A on R3m MoS₂(0001)", "family": "junctions of semiconductors and insulators", "design": {"substrate": "MoS2 R3m", "film": "GaSb", "fit": 1}, "method": "One abrupt interface between two stoichiometric slabs in vacuum, at 0 K, with the film strained to the substrate. Indices are on the axes of each space group's standard setting. Each crystal was relaxed beforehand in r²SCAN+rVV10 in VASP. The learned potential PET-MAD ranked its faces and endings, and with D3 chose the arrangement, and but for magnetic metals and some other magnets set the film's thinning and inner displacements and each slab's far face, which DFT holds as they are. r²SCAN+rVV10 in our DFT code (PAW, 480 eV, dipole correction) relaxed up to 6 Å on each side of the interface, and the same atoms of each slab alone, for up to three pairs of endings. The values are those of the pair with the highest work of separation less the cost of its two cuts, which is the potential's less what the bare slabs gain in DFT. Band edges are those of the unstrained bulk crystals in HSE06, plus any spin–orbit shift from r²SCAN in VASP, lined up by the atoms' potentials in each slab's middle, and followed to the interface along any field there.", "check_against_measurements": {"summary": "The valence offsets were compared with published measurements on 103 pairs, whatever face was measured, and the conduction offsets on 40, many of them derived from measured gaps. They were 0.91 and 0.93 eV off (root mean square). Half of the valence offsets were within 0.38 eV, but 19 missed by over 1 eV, and the worst by 3.9 eV. Sorted afterwards, those with a face that is said to be made neutral by a partly filled plane, or with a warning of a field, did no better than predicting no change, and those with a gap of over 6 eV were about 1.2 eV off. The work and the dipole are unchecked. About a fifth of the library was added after this comparison: most of its magnets, ordered alloys and semimetals, every crystal of over 24 atoms, and those with Pr, Nd or a noble gas.", "properties": {"valence offset": {"bar": "missed, with a mean error in a change of 0.92 eV, against a bar of 0.35 and 1.76 for predicting no change", "least_change_taken_as_resolved": "0.95 eV"}, "conduction offset": {"bar": "missed, with a mean error in a change of 0.70 eV, against a bar of 0.35 and 1.42 for predicting no change", "least_change_taken_as_resolved": "0.95 eV"}}}, "known_limit": "Our DFT code often warns that a k-mesh, which is shifted off Γ, lacks the crystal's symmetry. For 107 bulk crystals with that warning, the HSE06 gaps were within 0.1 eV of VASP's. Its effect on the slabs is untested.", "warnings": ["Nothing tests how far the two crystals would react in time, or whether this interface could be grown. Other faces, endings or oxygen contents can give very different values."], "caution": "Some of these results are doubtful; see the notes after them.", "substrate": {"formula": "MoS2", "space_group": "R3m", "lattice_lengths_A": [3.178, 3.178, 18.608], "face": "(0001)", "cells_in_the_ending": 1, "outer_planes_before_relaxing": "S, Mo at 1.6 Å", "on_the_relaxed_bare_face": "each element's outermost atom lies at a depth of 0.0 Å for S and 1.6 Å for Mo", "hse06_gap_eV": 1.41, "r2scan_rvv10_gap_without_spin_orbit_coupling_eV": 1.02, "spin_orbit_coupling_included": true, "bare_ionisation_energy_eV": 5.74, "bare_electron_affinity_eV": 4.33}, "film": {"formula": "GaSb", "space_group": "F-43m", "lattice_lengths_A": [6.11, 6.11, 6.11], "face": "(111)A", "cells_in_the_ending": 4, "outer_planes_before_relaxing": "Ga₃, Sb₄ at 0.9 Å", "on_the_relaxed_bare_face": "each element's outermost atom lies at a depth of 0.0 Å for Sb and 0.0 Å for Ga", "note": "The lattice lengths are the unstrained crystal's, and the bare levels the strained film's.", "hse06_gap_eV": 0.61, "r2scan_rvv10_gap_without_spin_orbit_coupling_eV": 0.49, "spin_orbit_coupling_included": true, "bare_ionisation_energy_eV": 4.07, "bare_electron_affinity_eV": 3.45}, "fit": "4 cells of GaSb(111)A on 7 of MoS₂(0001), with [1-10] along [41-50], in 61.2 Å² and 140 atoms; the film is strained by −2.7% and −2.7% in the plane and +1.5% along its normal", "values": {"valence_offset_eV": 1.03, "conduction_offset_eV": 0.24, "work_of_separation_J_per_m2": 0.36, "shortest_distance_across_A": 3.21, "interface_dipole_eV": -0.64, "alignment": "staggered (type II), with the lower conduction edge in MoS₂ and the higher valence edge in GaSb"}, "standard_errors": {}, "definitions": {"valence_offset_eV": "The film's valence edge less the substrate's.", "conduction_offset_eV": "The film's conduction edge less the substrate's.", "work_of_separation_J_per_m2": "The energy to part the interface into two relaxed slabs, with the film still strained.", "shortest_distance_across_A": "The shortest distance between an atom of the substrate and one of the film.", "interface_dipole_eV": "How far joining raises the film's levels against the substrate's, from where a common vacuum level puts them."}, "search": ["the learned potential PET-MAD, with D3's dispersion, relaxed 32 placings of 2 pairs of endings, and has a work of separation of 0.47 J/m² for this one", "MoS₂ ends, before relaxing and in one cell of its face, in S, Mo at 1.6 Å", "GaSb(111)A is made neutral by a partly filled outer plane, and ends, before relaxing and in 4 cells of its face, in Ga₃, Sb₄ at 0.9 Å"], "other_endings": ["in the same DFT with GaSb ending in Sb, Ga₄ at 2.6 Å, which ranks 0.31 J/m² behind: valence offset +0.75 eV, conduction offset −0.05 eV, dipole −0.40 eV and work of separation 0.18 J/m², with a bare ionisation energy of 4.59 eV for GaSb and Sb–S nearest across (its joined cell's furthest atom, of Sb, moved 2.49 Å; less sure, for next to no gap in the joined cell, states deep in a bare slab's gap, a rearranged joined cell and a rearranged bare slab)"], "bonding": "shortest distance across 3.21 Å (Ga–S, the film's atom first); contacts within 1.17 times their covalent radii and 0.7 Å of both atoms' shortest: none", "structure": {"cell_A": [[-1.589, 8.256, 0.0], [-6.355, -5.504, 0.0], [0.0, 0.0, 61.44]], "symbols": "S Mo S S Mo S S Mo S S Mo S S Mo S S Mo S S Mo S S Mo S S Mo S S Mo S S Mo S S Mo S S Mo S S Mo S S Mo S S Mo S S Mo S S Mo S S Mo S S Mo S S Mo S S Mo S S Mo S S Mo S S Mo S S Mo S S Mo S S Mo S Ga Sb Sb Sb Sb Ga Ga Ga Ga Sb Sb Sb Sb Ga Ga Ga Ga Sb Sb Sb Sb Ga Ga Ga Ga Sb Sb Sb Sb Ga Ga Ga Ga Sb Sb Sb Sb Ga Ga Ga Ga Sb Sb Sb Sb Ga Ga Ga Ga Sb Sb Sb Sb Ga Ga Ga", "substrate_atoms": 84, "positions_from_the_learned_potential_A": [[-3.18, -1.83, 6.83], [-3.18, 0.01, 8.38], [-3.18, -1.82, 9.93], [-4.77, -2.75, 12.97], [-4.77, -0.92, 14.52], [-4.77, -2.75, 16.08], [-4.77, -0.92, 19.17], [-3.18, -1.83, 20.73], [-4.77, -0.92, 22.28], [-3.17, -1.85, 25.29], [-3.18, -0.02, 26.87], [-3.17, -1.87, 28.4], [-4.77, 0.93, 6.83], [-4.77, 2.76, 8.38], [-4.77, 0.93, 9.93], [-6.36, 0.0, 12.97], [-6.36, 1.83, 14.52], [-6.36, 0.0, 16.08], [-6.36, 1.83, 19.17], [-4.77, 0.92, 20.73], [-6.36, 1.83, 22.28], [-4.75, 0.91, 25.3], [-4.76, 2.75, 26.88], [-4.79, 0.92, 28.42], [-1.59, 0.93, 6.83], [-1.59, 2.76, 8.38], [-1.59, 0.93, 9.93], [-3.18, 0.0, 12.97], [-3.18, 1.83, 14.52], [-3.18, 0.0, 16.08], [-3.18, 1.83, 19.17], [-1.59, 0.92, 20.73], [-3.18, 1.83, 22.28], [-1.6, 0.9, 25.3], [-1.57, 2.73, 26.87], [-1.58, 0.86, 28.42], [-3.18, 3.68, 6.83], [-3.18, 5.51, 8.38], [-3.18, 3.68, 9.93], [-4.77, 2.75, 12.97], [-4.77, 4.59, 14.52], [-4.77, 2.75, 16.08], [-4.77, 4.59, 19.17], [-3.18, 3.67, 20.73], [-4.77, 4.59, 22.28], [-3.17, 3.64, 25.31], [-3.17, 5.48, 26.84], [-3.14, 3.67, 28.42], [-6.36, 3.68, 6.83], [-4.77, -2.74, 8.38], [-6.36, 3.68, 9.93], [-0.0, 0.0, 12.97], [-6.36, -3.67, 14.52], [-7.94, 2.75, 16.08], [-6.36, -3.67, 19.17], [-6.36, 3.67, 20.73], [-6.36, -3.67, 22.28], [-6.34, 3.65, 25.29], [-4.76, -2.77, 26.84], [-6.37, 3.66, 28.4], [-6.36, -1.83, 6.83], [-6.36, 0.01, 8.38], [-6.36, -1.82, 9.93], [-1.59, 2.75, 12.97], [-1.59, 4.59, 14.52], [-1.59, 2.75, 16.08], [-1.59, 4.59, 19.17], [-6.36, -1.83, 20.73], [-1.59, 4.59, 22.28], [-6.35, -1.86, 25.29], [-6.35, -0.02, 26.84], [-6.33, -1.84, 28.4], [-1.59, 6.43, 6.83], [-0.0, 0.01, 8.38], [-1.59, 6.43, 9.93], [-3.18, 5.5, 12.97], [-1.59, -0.92, 14.52], [-3.18, 5.5, 16.08], [-1.59, -0.92, 19.17], [-1.59, 6.42, 20.73], [-1.59, -0.92, 22.28], [-1.58, 6.4, 25.28], [-7.94, 2.74, 26.84], [-1.58, 6.41, 28.36], [-4.82, -2.88, 54.61], [-0.81, 2.2, 53.18], [-1.64, 6.3, 53.59], [-4.85, 3.61, 53.18], [-4.05, -0.63, 53.15], [-4.84, -2.87, 51.96], [-5.74, 1.26, 52.37], [-2.39, 4.14, 52.37], [-1.55, -0.2, 52.38], [-4.82, -2.85, 49.43], [-5.62, 1.28, 49.64], [-2.43, 4.04, 49.65], [-1.63, -0.1, 49.64], [-4.02, 5.87, 48.66], [-3.23, 1.74, 48.66], [-6.4, -1.01, 48.66], [-7.2, 3.12, 48.66], [-4.02, 5.87, 46.02], [-3.23, 1.74, 46.02], [-6.4, -1.01, 46.02], [-7.2, 3.12, 46.02], [-1.64, 6.33, 45.09], [-0.84, 2.2, 45.09], [-4.02, -0.55, 45.09], [-4.82, 3.57, 45.09], [-1.64, 6.33, 42.45], [-0.84, 2.2, 42.45], [-4.02, -0.55, 42.45], [-4.82, 3.57, 42.45], [-5.61, 1.28, 41.51], [-4.82, -2.85, 41.51], [-1.64, -0.09, 41.51], [-2.43, 4.03, 41.51], [-5.61, 1.28, 38.87], [-4.82, -2.85, 38.87], [-1.64, -0.09, 38.87], [-2.43, 4.03, 38.87], [-3.23, 1.74, 37.93], [-4.02, 5.87, 37.93], [-7.2, 3.12, 37.93], [-6.4, -1.01, 37.93], [-3.23, 1.75, 35.28], [-4.03, 5.85, 35.31], [-7.21, 3.13, 35.31], [-6.39, -1.0, 35.31], [-0.85, 2.22, 34.31], [-1.64, 6.33, 34.38], [-4.83, 3.57, 34.31], [-4.0, -0.56, 34.32], [-0.49, 2.37, 31.69], [-1.63, 6.32, 31.72], [-5.13, 3.81, 31.69], [-4.05, -0.92, 31.7], [-5.4, 1.25, 31.34], [-2.58, 3.88, 31.29], [-1.69, 0.11, 31.37]], "relaxed_positions_A": [[-3.18, -1.83, 6.83], [-3.18, 0.01, 8.38], [-3.18, -1.82, 9.93], [-4.77, -2.75, 12.97], [-4.77, -0.92, 14.52], [-4.77, -2.75, 16.08], [-4.77, -0.92, 19.17], [-3.18, -1.83, 20.73], [-4.77, -0.92, 22.28], [-3.18, -1.85, 25.3], [-3.18, -0.02, 26.86], [-3.17, -1.86, 28.4], [-4.77, 0.93, 6.83], [-4.77, 2.76, 8.38], [-4.77, 0.93, 9.93], [-6.36, 0.0, 12.97], [-6.36, 1.83, 14.52], [-6.36, 0.0, 16.08], [-6.36, 1.83, 19.17], [-4.77, 0.92, 20.73], [-6.36, 1.83, 22.28], [-4.76, 0.91, 25.31], [-4.77, 2.74, 26.86], [-4.78, 0.91, 28.42], [-1.59, 0.93, 6.83], [-1.59, 2.76, 8.38], [-1.59, 0.93, 9.93], [-3.18, 0.0, 12.97], [-3.18, 1.83, 14.52], [-3.18, 0.0, 16.08], [-3.18, 1.83, 19.17], [-1.59, 0.92, 20.73], [-3.18, 1.83, 22.28], [-1.6, 0.9, 25.3], [-1.58, 2.73, 26.86], [-1.59, 0.89, 28.41], [-3.18, 3.68, 6.83], [-3.18, 5.51, 8.38], [-3.18, 3.68, 9.93], [-4.77, 2.75, 12.97], [-4.77, 4.59, 14.52], [-4.77, 2.75, 16.08], [-4.77, 4.59, 19.17], [-3.18, 3.67, 20.73], [-4.77, 4.59, 22.28], [-3.17, 3.65, 25.31], [-3.18, 5.49, 26.84], [-3.16, 3.66, 28.42], [-6.36, 3.68, 6.83], [-4.77, -2.74, 8.38], [-6.36, 3.68, 9.93], [0.0, 0.0, 12.97], [-6.36, -3.67, 14.52], [-7.94, 2.75, 16.08], [-6.36, -3.67, 19.17], [-6.36, 3.67, 20.73], [-6.36, -3.67, 22.28], [-6.35, 3.66, 25.3], [-4.77, -2.77, 26.85], [-6.37, 3.66, 28.41], [-6.36, -1.83, 6.83], [-6.36, 0.01, 8.38], [-6.36, -1.82, 9.93], [-1.59, 2.75, 12.97], [-1.59, 4.59, 14.52], [-1.59, 2.75, 16.08], [-1.59, 4.59, 19.17], [-6.36, -1.83, 20.73], [-1.59, 4.59, 22.28], [-6.36, -1.85, 25.3], [-6.36, -0.01, 26.84], [-6.35, -1.84, 28.41], [-1.59, 6.43, 6.83], [-0.0, 0.01, 8.38], [-1.59, 6.43, 9.93], [-3.18, 5.5, 12.97], [-1.59, -0.92, 14.52], [-3.18, 5.5, 16.08], [-1.59, -0.92, 19.17], [-1.59, 6.42, 20.73], [-1.59, -0.92, 22.28], [-1.59, 6.41, 25.28], [-7.95, 2.74, 26.84], [-1.59, 6.41, 28.38], [-4.82, -2.86, 54.68], [-0.8, 2.22, 53.25], [-1.63, 6.32, 53.65], [-4.84, 3.63, 53.25], [-4.04, -0.61, 53.21], [-4.83, -2.85, 52.03], [-5.74, 1.28, 52.44], [-2.38, 4.16, 52.44], [-1.54, -0.18, 52.44], [-4.81, -2.83, 49.49], [-5.61, 1.3, 49.71], [-2.42, 4.06, 49.72], [-1.62, -0.08, 49.7], [-4.01, 5.89, 48.73], [-3.22, 1.76, 48.73], [-6.4, -0.99, 48.73], [-7.19, 3.14, 48.73], [-4.01, 5.89, 46.09], [-3.22, 1.76, 46.09], [-6.4, -0.99, 46.09], [-7.19, 3.14, 46.09], [-1.63, 6.35, 45.15], [-0.84, 2.22, 45.15], [-4.01, -0.53, 45.15], [-4.81, 3.6, 45.15], [-1.63, 6.35, 42.51], [-0.84, 2.22, 42.51], [-4.01, -0.53, 42.51], [-4.81, 3.6, 42.51], [-5.6, 1.3, 41.57], [-4.81, -2.83, 41.57], [-1.63, -0.07, 41.57], [-2.42, 4.05, 41.57], [-5.6, 1.3, 38.93], [-4.81, -2.83, 38.93], [-1.63, -0.07, 38.93], [-2.42, 4.05, 38.93], [-3.22, 1.76, 38.0], [-4.01, 5.89, 38.0], [-7.19, 3.14, 38.0], [-6.4, -0.99, 38.0], [-3.23, 1.73, 35.33], [-4.02, 5.86, 35.37], [-7.2, 3.15, 35.37], [-6.39, -1.01, 35.37], [-0.84, 2.23, 34.37], [-1.63, 6.35, 34.47], [-4.81, 3.58, 34.38], [-4.02, -0.57, 34.37], [-0.51, 2.31, 31.71], [-1.6, 6.39, 31.8], [-5.05, 3.86, 31.73], [-4.17, -1.04, 31.72], [-5.34, 1.28, 31.56], [-2.49, 3.94, 31.56], [-1.81, 0.07, 31.59]], "largest_force_eV_per_A": 0.061}, "notes_on_the_results": {"warnings": ["Alone, the slab of GaSb carries a field, by which its bare levels were moved 0.13 eV.", "Alone, the slab of GaSb has states deep in its gap, as a face that isn't fully reconstructed does. Its bare levels, the dipole and the work may therefore be far from a real surface's, and so may the line-up where the crystals hardly bond.", "The joined cell has next to no gap in r²SCAN, so the offsets depend on how the states there are filled."]}, "run_times": ["structure search with the learned potential PET-MAD and D3 (140 atoms): 302 s on 16 vCPUs (Intel Xeon).", "r²SCAN+rVV10 potentials and edges of a bulk crystal in our DFT code, 2 runs (2 to 3 atoms): 4 to 9 s each on 16 vCPUs (AMD EPYC).", "HSE06 band edges of a bulk crystal in our DFT code, 2 runs (2 to 3 atoms): 8 to 17 s each on 16 vCPUs (AMD EPYC).", "r²SCAN+rVV10 relaxation of a slab in our DFT code, 5 runs (56 to 140 atoms): 34 to 349 s each on 16 vCPUs (AMD EPYC, Intel Xeon).", "r²SCAN+rVV10 single point of a slab in our DFT code, 5 runs (56 to 140 atoms): 70 to 400 s each on 16 vCPUs (AMD EPYC)."]}